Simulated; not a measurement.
{"property": "local vibrational modes of a defect", "host": "monoclinic HfO₂", "formula": "HfO2", "defect": "Si on a site of Hf paired with Sn on a site of Hf", "symbol": "Si_Hf–Sn_Hf", "charge": "+1", "space_group_of_the_host": "P2_1/c", "series": ["Local modes of Si on a site of Hf paired with another defect, in monoclinic HfO₂", "Local modes of Si_Hf–Sn_Hf in monoclinic HfO₂, by charge", "Local modes of Si_Hf–Sn_Hf(+1) across hosts"], "method": "Every value is calculated by DFT, and not measured, in the plane-wave PAW program VASP 6.6.1, and is in the meta-GGA r²SCAN unless it's under another method's name. The cell has 96 sites, on the lattice of r²SCAN in our DFT code, with one mean-value k-point, a cutoff of 500 eV and the PAW files Hf_sv_GW, O_GW_new, Si and Sn_d. Its charge has a uniform background, and its forces no correction for that. Each run began with a rough one in PBEsol, from neutral atoms, whose mismatch in charge can set off a BRMIX warning there. The form and spin that it starts from were the lowest at this charge in HSE06, in a search of many sites, shapes and spins in our DFT code, on an earlier build, in which this charge is stable for some Fermi levels. That leaves out states whose carrier spreads into the host's bands. Such a search misses a lower form in about 4% of cases. r²SCAN relaxed that start, and moved the light atom (Si#1) by ±0.02 Å along three axes. The other force constants began as the perfect supercell's in r²SCAN, with guessed springs for new bonds. Those that a local mode needs were then calculated, by further moves along it, until at least 95% of it lay along calculated moves. That analysis is by our own code. To compare methods, the screened hybrid HSE06 and the GGAs PBEsol and RPBE were each set to relax the defect in that cell, and to move it there along the highest of those modes, up to three (only the highest of a degenerate set), allowing for a small change in their shape. All keep that one lattice. Each method's own would change its values. There is no dispersion term, spin–orbit coupling, temperature or zero-point expansion of the lattice.", "lab_check": "For modes of heavier atoms, r²SCAN passed a check against 45 measured lines in semiconductors, with none in an oxide. It found no mode for one. Its harmonic values of the rest were 2.0% off on average and 9% at worst, and its changes between defects in one host were 8% off, with the right sign in 269 of the 270 that were over 3%. HSE06 was about 2% off, and PBEsol and RPBE 3 to 4% too low. Over both H and heavier atoms, 45 isotope shifts were 4.6% off. Most of the measured lines were read in abstracts, reviews and tables, and no mode in a gap of the host's bands was among them.", "known_error": "In 95 defects in oxides, nitrides and other crystals with wide gaps, a cell of about twice this size changed local modes by 0.5% on average and 2.6% at most, but for one that relaxed otherwise. A 2×2×2 k-mesh changed those of about 120 defects by 0.2% on average and 3% at most. Harder PAW files at 950 eV changed 115 defects' modes by 0.5% on average and 7% at most. Moving every atom changed three defects' by at most 0.2%. A mode near a band's edge can count as local in one cell and not in another, and one can be missed if it's weakly localised, above all in a gap, or if it lies mostly on a displaced neighbour. Under 1,000 cm⁻¹ HSE06's values, which come from its forces, are now and then rough. ", "definitions": "A local mode here lies outside the perfect crystal's phonon bands (over 1% above their top, or in a gap and 2.5% clear of them), and has at least 30% of its kinetic energy on the light atoms and their neighbours. The defect's other atoms may have modes of their own, which are given apart, and only where they were calculated and lie over 2% above the bands. The point group is that of the atoms within about 3 Å of the defect, to 0.05 Å. Modes that it makes degenerate are given as one, at their mean, since the cell's shape and its k-points can split them, and can lower the point group too. Wavenumbers are harmonic unless they're called anharmonic, and are for each element's commonest isotope. Whether a mode shows in infrared absorption or Raman scattering isn't calculated. A light atom's force constants and own wavenumbers are with every other atom held, along its three principal axes, and aren't lines of a spectrum. Its quartiles are those of the wavenumbers among which its kinetic energy along that axis is shared once all atoms move. Inside the host's bands these are rough, since they rest mostly on the perfect crystal's force constants, and are no sharp lines. A small v is a vacancy.", "notes": ["RPBE has no values, as by our test it relaxed to another structure, or put the unpaired electrons elsewhere."], "structure_in_r²SCAN": {"shape": "One Si lies 0.64 Å from a 7-fold site of Hf, with 4 O at 1.64 to 1.68 Å. One Sn lies on a 7-fold site of Hf, with 6 O at 1.99 to 2.12 Å. Those two atoms are 3.28 Å apart.", "point_group": "C1", "atoms_Å": {"Si#1": "0.000 0.000 0.000", "O#2": "0.683 1.095 -1.008", "O#3": "1.056 -1.276 0.021", "O#4": "0.287 0.447 1.577", "O#5": "-1.627 0.408 0.007", "Sn#6": "-0.814 1.955 2.502", "O#7": "-1.720 0.815 -2.162"}, "largest_force_left_eV/Å": 0.01}, "electrons_in_r²SCAN": {"net_spin_μB": 1, "moments_in_the_atoms'_spheres_μB": {"O#5": 0.3, "O#7": 0.51}, "least_gap_within_one_spin_at_the_k_point_eV": 0.9, "energies_of_other_net_spins_above_it_unrelaxed_eV": {"3 μB": 4.68}}, "top_of_the_host's_phonon_bands_in_r²SCAN": "820 cm⁻¹, from the force constants of a perfect cell of 144 sites. Those lack the long-range field of the longest longitudinal optical waves, which may lie higher, or in a gap. Without that field a gap among the optical bands can also close, and a mode in it then isn't listed.", "local_modes": [{"r²SCAN_wavenumber_cm⁻¹": 916, "degeneracy": 1, "lies": "12% above the host's phonon bands", "motion": "It mainly stretches O#2–Si#1.", "shares_of_its_kinetic_energy": {"O#2": 0.54, "Si#1": 0.3, "O#4": 0.04, "O#3": 0.03}, "moves_for_a_longest_of_1": {"Si#1": "-0.01 -0.38 0.42", "O#2": "0.41 0.66 -0.63", "O#3": "-0.13 0.18 0.03", "O#4": "-0.04 -0.09 -0.26", "O#5": "-0.11 0.03 0.00"}, "changes_of_bonds_with_those_moves": {"Si#1–O#2": 1.52, "Si#1–O#3": -0.51, "Si#1–O#4": -0.58, "Si#1–O#5": 0.2}, "isotopes_in_r²SCAN": [{"change": "³⁰Si in place of ²⁸Si at Si#1", "wavenumber_cm⁻¹": 907, "shift_cm⁻¹": -9.0}, {"change": "¹⁸O in place of ¹⁶O at O#2", "no_value": "It then mixes with other modes, or no longer counts as local."}], "by_method_cm⁻¹": {"r²SCAN": 916, "HSE06": 934, "PBEsol": 874}, "methods'_range_as_%_of_their_mean": 6.6}, {"r²SCAN_wavenumber_cm⁻¹": 884, "degeneracy": 1, "lies": "8% above the host's phonon bands", "shares_of_its_kinetic_energy": {"O#3": 0.41, "Si#1": 0.29, "O#2": 0.12, "O#5": 0.06, "O#4": 0.05}, "moves_for_a_longest_of_1": {"Si#1": "-0.59 0.25 0.02", "O#2": "0.22 0.36 -0.32", "O#3": "0.59 -0.81 -0.08", "O#4": "-0.02 0.16 0.31", "O#5": "0.38 -0.11 0.02"}, "changes_of_bonds_with_those_moves": {"Si#1–O#2": 0.62, "Si#1–O#3": 1.56, "Si#1–O#4": 0.35, "Si#1–O#5": -1.03}, "isotopes_in_r²SCAN": [{"change": "³⁰Si in place of ²⁸Si at Si#1", "wavenumber_cm⁻¹": 876, "shift_cm⁻¹": -7.8}, {"change": "¹⁸O in place of ¹⁶O at O#3", "wavenumber_cm⁻¹": 866, "shift_cm⁻¹": -18.5}], "by_method_cm⁻¹": {"r²SCAN": 884, "HSE06": 901, "PBEsol": 850}, "methods'_range_as_%_of_their_mean": 5.8}, {"r²SCAN_wavenumber_cm⁻¹": 862, "degeneracy": 1, "lies": "5% above the host's phonon bands, but so near them that the longest longitudinal optical waves, which the cell lacks, may reach it", "motion": "It mainly stretches O#4–Si#1.", "shares_of_its_kinetic_energy": {"O#4": 0.56, "Si#1": 0.2, "O#5": 0.1, "O#2": 0.05}, "moves_for_a_longest_of_1": {"Si#1": "0.14 -0.27 -0.33", "O#2": "0.11 0.20 -0.18", "O#4": "0.03 0.41 0.91", "O#5": "-0.39 0.12 -0.04"}, "changes_of_bonds_with_those_moves": {"Si#1–O#2": 0.21, "Si#1–O#3": -0.32, "Si#1–O#4": 1.34, "Si#1–O#5": 0.61}, "isotopes_in_r²SCAN": [{"change": "³⁰Si in place of ²⁸Si at Si#1", "wavenumber_cm⁻¹": 855, "shift_cm⁻¹": -6.4}, {"change": "¹⁸O in place of ¹⁶O at O#4", "wavenumber_cm⁻¹": 833, "shift_cm⁻¹": -28.6}], "by_method_cm⁻¹": {"r²SCAN": 862, "HSE06": 879, "PBEsol": 823}, "methods'_range_as_%_of_their_mean": 6.5}], "light_atoms_in_r²SCAN": [{"atom": "Si#1", "neighbours_Å": {"O#2": 1.638, "O#3": 1.657, "O#4": 1.664, "O#5": 1.677}, "principal_axes": [{"axis": "0.63 -0.65 0.43", "force_constant_eV/Å²": 44.9, "own_wavenumber_cm⁻¹": 661, "quartiles_cm⁻¹": [380, 580, 880]}, {"axis": "0.59 0.04 -0.81", "force_constant_eV/Å²": 38.3, "own_wavenumber_cm⁻¹": 610, "quartiles_cm⁻¹": [300, 490, 860]}, {"axis": "-0.51 -0.76 -0.41", "force_constant_eV/Å²": 26.4, "own_wavenumber_cm⁻¹": 507, "quartiles_cm⁻¹": [240, 370, 710]}]}], "bonds_by_method_Å": {"mean from Si#1 to O#2, O#3, O#4 and O#5": {"r²SCAN": 1.659, "HSE06": 1.652, "PBEsol": 1.675}}, "host_crystal": {"primitive_cell_Å": ["5.1136 0.0000 -0.0068", "0.0000 5.1816 0.0000", "-0.8647 0.0000 5.2237"], "supercell_matrices": {"96 sites": [[0, 0, -2], [2, 0, 1], [-1, -2, 0]]}}, "run_times": ["r²SCAN relaxation, force constants and local modes, in VASP, in the small cell (96 atoms): 6,018 s on 32 vCPUs (AMD EPYC).", "HSE06 relaxation and displacements, in VASP, in the small cell (96 atoms): 15,253 s on 32 vCPUs (AMD EPYC).", "PBEsol relaxation and displacements, in VASP, in the small cell (96 atoms): 1,787 s on 32 vCPUs (AMD EPYC).", "RPBE relaxation and displacements, in VASP, in the small cell (96 atoms): 3,979 s on 32 vCPUs (Intel Xeon).", "r²SCAN single point at another spin, in VASP, in the small cell (96 atoms): 271 s on 32 vCPUs (AMD EPYC)."]}